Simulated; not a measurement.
{"formula": "CuInAl4Se8", "space_group": "C2", "property": "infrared spectrum", "method": {"name": "r²SCAN, from the harmonic vibrations at Γ and the Born charges", "program": "dft", "known_error": "In our tests of r²SCAN on 200 measured infrared and Raman lines of 41 crystals, half of the frequencies were within 1.6% and nine in ten within 7%, soft ones worst, but no intensity was compared with a measurement."}, "notes": ["By symmetry, the optical modes are 18A + 21B, seen in both Raman and infrared spectra.", "Only a few kinds of bond are examined in naming a mode's motion, so it may also stretch others.", "The lines are at their harmonic, transverse frequencies. Stability away from Γ wasn't calculated. Intensities are areas, averaged over directions and for a mole of the formula as it's written. A relative one has the largest as 100. Brackets give the direction of the field that is absorbed. Only the main shares of the kinetic energy are given.", "The remaining notes are on the crystal's structure and ground state.", "r²SCAN puts Cu's and Ag's filled d levels too high, so such a compound's gap is typically 0.6 to 1.1 eV too narrow, and can close."], "values": {"infrared_active_lines": 39, "strongest_line_cm-1": 300, "its_intensity_km_per_mol": 866, "total_intensity_km_per_mol": 4041, "highest_polar_longitudinal_frequency_cm-1": 417, "lines": [{"frequency_cm-1": 50, "symmetry": "A (∥ b)", "relative_intensity": 0, "raman_active": true, "kinetic_energy": "Se 57%, In 21%"}, {"frequency_cm-1": 54, "symmetry": "B (⊥ b)", "relative_intensity": 0, "raman_active": true, "kinetic_energy": "Se 48%, Cu 25%, In 22%"}, {"frequency_cm-1": 60, "symmetry": "B (⊥ b)", "relative_intensity": 0, "raman_active": true, "kinetic_energy": "Se 44%, Cu 30%, In 23%"}, {"frequency_cm-1": 65, "symmetry": "A (∥ b)", "relative_intensity": 0, "raman_active": true, "kinetic_energy": "Se 87%"}, {"frequency_cm-1": 73, "symmetry": "B (⊥ b)", "relative_intensity": 1, "raman_active": true, "kinetic_energy": "Se 65%, Cu 18%"}, {"frequency_cm-1": 75, "symmetry": "B (⊥ b)", "relative_intensity": 2, "raman_active": true, "kinetic_energy": "Se 62%, In 22%"}, {"frequency_cm-1": 79, "symmetry": "A (∥ b)", "relative_intensity": 0, "raman_active": true, "kinetic_energy": "Se 86%"}, {"frequency_cm-1": 81, "symmetry": "B (⊥ b)", "relative_intensity": 0, "raman_active": true, "kinetic_energy": "Se 77%, Al 15%"}, {"frequency_cm-1": 92, "symmetry": "A (∥ b)", "relative_intensity": 0, "raman_active": true, "kinetic_energy": "Se 40%, Cu 29%, In 19%"}, {"frequency_cm-1": 97, "symmetry": "A (∥ b)", "relative_intensity": 0, "raman_active": true, "kinetic_energy": "Se 67%, Al 15%"}, {"frequency_cm-1": 107, "symmetry": "B (⊥ b)", "relative_intensity": 0, "raman_active": true, "kinetic_energy": "Se 80%"}, {"frequency_cm-1": 121, "symmetry": "B (⊥ b)", "relative_intensity": 0, "raman_active": true, "kinetic_energy": "Se 78%, Al 17%"}, {"frequency_cm-1": 124, "symmetry": "B (⊥ b)", "relative_intensity": 0, "raman_active": true, "kinetic_energy": "Se 78%"}, {"frequency_cm-1": 133, "symmetry": "A (∥ b)", "relative_intensity": 2, "raman_active": true, "kinetic_energy": "Se 94%"}, {"frequency_cm-1": 134, "symmetry": "A (∥ b)", "relative_intensity": 3, "raman_active": true, "kinetic_energy": "Se 93%"}, {"frequency_cm-1": 139, "symmetry": "B (⊥ b)", "relative_intensity": 0, "raman_active": true, "kinetic_energy": "Se 83%"}, {"frequency_cm-1": 158, "symmetry": "B (⊥ b)", "relative_intensity": 1, "raman_active": true, "kinetic_energy": "Se 54%, Cu 42%", "motion": "stretches Cu–Se"}, {"frequency_cm-1": 162, "symmetry": "B (⊥ b)", "relative_intensity": 2, "raman_active": true, "kinetic_energy": "Se 56%, Cu 40%", "motion": "stretches Cu–Se"}, {"frequency_cm-1": 162, "symmetry": "A (∥ b)", "relative_intensity": 0, "raman_active": true, "kinetic_energy": "Se 73%, Cu 22%"}, {"frequency_cm-1": 177, "symmetry": "A (∥ b)", "relative_intensity": 1, "raman_active": true, "kinetic_energy": "Se 85%", "motion": "stretches Cu–Se"}, {"frequency_cm-1": 188, "symmetry": "A (∥ b)", "relative_intensity": 0, "raman_active": true, "kinetic_energy": "Se 98%"}, {"frequency_cm-1": 193, "symmetry": "B (⊥ b)", "relative_intensity": 2, "raman_active": true, "kinetic_energy": "Se 87%"}, {"frequency_cm-1": 202, "symmetry": "A (∥ b)", "relative_intensity": 2, "raman_active": true, "kinetic_energy": "Se 95%"}, {"frequency_cm-1": 204, "symmetry": "B (⊥ b)", "relative_intensity": 14, "raman_active": true, "kinetic_energy": "Se 62%, In 37%"}, {"frequency_cm-1": 208, "symmetry": "B (⊥ b)", "relative_intensity": 14, "raman_active": true, "kinetic_energy": "Se 67%, In 32%"}, {"frequency_cm-1": 210, "symmetry": "A (∥ b)", "relative_intensity": 0, "raman_active": true, "kinetic_energy": "Se 99%"}, {"frequency_cm-1": 219, "symmetry": "A (∥ b)", "relative_intensity": 12, "raman_active": true, "kinetic_energy": "Se 70%, In 30%"}, {"frequency_cm-1": 289, "symmetry": "B (⊥ b)", "relative_intensity": 25, "raman_active": true, "kinetic_energy": "Al 75%, Se 25%", "motion": "stretches Al–Se"}, {"frequency_cm-1": 300, "symmetry": "A (∥ b)", "relative_intensity": 100, "raman_active": true, "kinetic_energy": "Al 76%, Se 23%", "motion": "stretches Al–Se"}, {"frequency_cm-1": 303, "symmetry": "B (⊥ b)", "relative_intensity": 35, "raman_active": true, "kinetic_energy": "Al 82%, Se 17%", "motion": "stretches Al–Se"}, {"frequency_cm-1": 320, "symmetry": "B (⊥ b)", "relative_intensity": 35, "raman_active": true, "kinetic_energy": "Al 88%", "motion": "stretches Al–Se"}, {"frequency_cm-1": 342, "symmetry": "A (∥ b)", "relative_intensity": 2, "raman_active": true, "kinetic_energy": "Al 76%, Se 24%", "motion": "stretches Al–Se"}, {"frequency_cm-1": 356, "symmetry": "B (⊥ b)", "relative_intensity": 46, "raman_active": true, "kinetic_energy": "Al 81%, Se 19%", "motion": "stretches Al–Se"}, {"frequency_cm-1": 362, "symmetry": "A (∥ b)", "relative_intensity": 34, "raman_active": true, "kinetic_energy": "Al 83%, Se 16%", "motion": "stretches Al–Se"}, {"frequency_cm-1": 366, "symmetry": "B (⊥ b)", "relative_intensity": 53, "raman_active": true, "kinetic_energy": "Al 78%, Se 22%", "motion": "stretches Al–Se"}, {"frequency_cm-1": 384, "symmetry": "A (∥ b)", "relative_intensity": 0, "raman_active": true, "kinetic_energy": "Al 88%", "motion": "stretches Al–Se"}, {"frequency_cm-1": 385, "symmetry": "B (⊥ b)", "relative_intensity": 23, "raman_active": true, "kinetic_energy": "Al 84%, Se 16%", "motion": "stretches Al–Se"}, {"frequency_cm-1": 395, "symmetry": "A (∥ b)", "relative_intensity": 9, "raman_active": true, "kinetic_energy": "Al 86%", "motion": "stretches Al–Se"}, {"frequency_cm-1": 401, "symmetry": "B (⊥ b)", "relative_intensity": 44, "raman_active": true, "kinetic_energy": "Al 87%", "motion": "stretches Al–Se"}]}, "structure": {"cell": {"a": 7.99, "b": 10.883, "c": 7.978, "beta": 90.19}, "sites": [["Cu", "2a", 0, 0, 0], ["In", "2b", 0, 0.5038, 0.5], ["Al", "2a", 0, 0.5122, 0], ["Al", "2b", 0, 0.9911, 0.5], ["Al", "4c", 0.2408, 0.7522, 0.2392], ["Se", "4c", 0.0049, 0.3655, 0.233], ["Se", "4c", 0.0053, 0.8722, 0.7486], ["Se", "4c", 0.2315, 0.139, 0.4965], ["Se", "4c", 0.2495, 0.6289, 0.9953]], "relaxed_in": "r²SCAN", "starting_structure": "a guess, made by putting other elements into another crystal's structure, and relaxing or resizing it with learned potentials"}, "ground_state": {"method": "r²SCAN", "program": "dft", "energy_above_hull_meV_per_atom": 0, "magnetic_order": "none"}, "notes_on_the_results": {"notes": ["The Born charges, as means over directions and each element's atoms, are 0.85 for Cu, 2.82 for In, 2.52 for Al and −1.72 for Se. A line's dipole needn't follow from the mean Born charges, since their principal values run from −2.43 to −0.83 for Se."]}, "run_times": {"this_property": ["r²SCAN DFPT Γ-point phonons, permittivity and Born charges with their ground state (14 atoms, 60 k-points, further k-points of its own for the field's response): 2.1 min on 16 vCPUs (AMD EPYC)."]}}